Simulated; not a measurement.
{"material": "I4/mmm Th₂N₂Te(103) on P-4m2 CdZnTe₂(112) [zincblende (110)]", "family": "junctions of semiconductors and insulators", "design": {"substrate": "CdZnTe2", "film": "Th2N2Te", "fit": 1}, "method": "One abrupt interface between two stoichiometric slabs in vacuum, at 0 K, with the film strained to the substrate. Indices are on the axes of each space group's standard setting. Each crystal was relaxed beforehand in r²SCAN+rVV10 in VASP. The learned potential PET-MAD ranked its faces and endings, and with D3 chose the arrangement, and but for magnetic metals and some other magnets set the film's thinning and inner displacements and each slab's far face, which DFT holds as they are. r²SCAN+rVV10 in our DFT code (PAW, 480 eV, dipole correction) relaxed up to 6 Å on each side of the interface, and the same atoms of each slab alone, for up to three pairs of endings. The values are those of the pair with the highest work of separation less the cost of its two cuts, which is the potential's less what the bare slabs gain in DFT. Band edges are those of the unstrained bulk crystals in HSE06, plus any spin–orbit shift from r²SCAN in VASP, lined up by the atoms' potentials in each slab's middle, and followed to the interface along any field there.", "check_against_measurements": {"summary": "The valence offsets were compared with published measurements on 103 pairs, whatever face was measured, and the conduction offsets on 40, many of them derived from measured gaps. They were 0.91 and 0.93 eV off (root mean square). Half of the valence offsets were within 0.38 eV, but 19 missed by over 1 eV, and the worst by 3.9 eV. Sorted afterwards, those with a face that is said to be made neutral by a partly filled plane, or with a warning of a field, did no better than predicting no change, and those with a gap of over 6 eV were about 1.2 eV off. The work and the dipole are unchecked. About a fifth of the library was added after this comparison: most of its magnets, ordered alloys and semimetals, every crystal of over 24 atoms, and those with Pr, Nd or a noble gas.", "properties": {"valence offset": {"bar": "missed, with a mean error in a change of 0.92 eV, against a bar of 0.35 and 1.76 for predicting no change", "least_change_taken_as_resolved": "0.95 eV"}, "conduction offset": {"bar": "missed, with a mean error in a change of 0.70 eV, against a bar of 0.35 and 1.42 for predicting no change", "least_change_taken_as_resolved": "0.95 eV"}}}, "known_limit": "Our DFT code often warns that a k-mesh, which is shifted off Γ, lacks the crystal's symmetry. For 107 bulk crystals with that warning, the HSE06 gaps were within 0.1 eV of VASP's. Its effect on the slabs is untested.", "warnings": ["CdZnTe₂ is a small ordered cell, which stands for a crystal whose mixed atoms are usually disordered. Its gap and band edges may differ from a random one's by a few tenths of an eV.", "Nothing tests how far the two crystals would react in time, or whether this interface could be grown. Other faces, endings or oxygen contents can give very different values."], "substrate": {"formula": "CdZnTe2", "space_group": "P-4m2", "lattice_lengths_A": [4.431, 4.431, 6.381], "face": "(112)", "cells_in_the_ending": 1, "outer_planes_before_relaxing": "CdZnTe₂, CdZnTe₂ at 2.3 Å", "on_the_relaxed_bare_face": "each element's outermost atom lies at a depth of 0.0 Å for Te, 0.9 Å for Cd and 0.9 Å for Zn", "hse06_gap_eV": 1.53, "r2scan_rvv10_gap_without_spin_orbit_coupling_eV": 1.36, "spin_orbit_coupling_included": true, "bare_ionisation_energy_eV": 5.37, "bare_electron_affinity_eV": 3.84}, "film": {"formula": "Th2N2Te", "space_group": "I4/mmm", "lattice_lengths_A": [4.096, 4.096, 13.086], "face": "(103)", "cells_in_the_ending": 1, "outer_planes_before_relaxing": "N, Th₂Te at 0.7 Å, N at 1.5 Å, N at 3.0 Å", "on_the_relaxed_bare_face": "each element's outermost atom lies at a depth of 0.0 Å for N, 0.6 Å for Th and 0.7 Å for Te", "note": "The lattice lengths are the unstrained crystal's, and the bare levels the strained film's.", "hse06_gap_eV": 2.05, "r2scan_rvv10_gap_without_spin_orbit_coupling_eV": 1.98, "spin_orbit_coupling_included": true, "bare_ionisation_energy_eV": 4.4, "bare_electron_affinity_eV": 2.36}, "fit": "3 cells of Th₂N₂Te(103) on 2 of CdZnTe₂(112), with [3-3-1] along [20-1], in 112.1 Å² and 185 atoms; the film is strained by +2.0% and −0.4% in the plane and −0.4% along its normal", "values": {"valence_offset_eV": -0.18, "conduction_offset_eV": 0.34, "work_of_separation_J_per_m2": 0.75, "shortest_distance_across_A": 1.97, "interface_dipole_eV": -1.14, "alignment": "straddling (type I), with the lower conduction edge in CdZnTe₂ and the higher valence edge in CdZnTe₂"}, "standard_errors": {}, "definitions": {"valence_offset_eV": "The film's valence edge less the substrate's.", "conduction_offset_eV": "The film's conduction edge less the substrate's.", "work_of_separation_J_per_m2": "The energy to part the interface into two relaxed slabs, with the film still strained.", "shortest_distance_across_A": "The shortest distance between an atom of the substrate and one of the film.", "interface_dipole_eV": "How far joining raises the film's levels against the substrate's, from where a common vacuum level puts them."}, "search": ["the learned potential PET-MAD, with D3's dispersion, relaxed 32 placings, and has a work of separation of 0.75 J/m² for this one", "CdZnTe₂ ends, before relaxing and in one cell of its face, in CdZnTe₂, CdZnTe₂ at 2.3 Å", "Th₂N₂Te ends, before relaxing and in one cell of its face, in N, Th₂Te at 0.7 Å, N at 1.5 Å, N at 3.0 Å", "CdZnTe₂'s indices are on its ordered cell's axes, and its (112) is the (110) face of its parent zincblende"], "other_endings": [], "bonding": "shortest distance across 1.97 Å (N–Zn, the film's atom first); contacts within 1.17 times their covalent radii and 0.7 Å of both atoms' shortest: N–Zn 1.8 per nm² at 1.97–2.02 Å, Te–Cd 1.8 per nm² at 2.92–3.00 Å, Th–Te 4.5 per nm² at 3.21–3.95 Å", "structure": {"cell_A": [[6.266, 8.943, 0.0], [-6.266, 8.943, 0.0], [0.0, 0.0, 56.0]], "symbols": "Te Cd Zn Te Te Cd Zn Te Te Cd Zn Te Te Cd Zn Te Te Cd Zn Te Te Cd Zn Te Te Cd Zn Te Te Cd Zn Te Te Cd Zn Te Te Cd Zn Te Te Cd Zn Te Te Cd Zn Te Te Cd Zn Te Te Cd Zn Te Te Cd Zn Te Te Cd Zn Te Te Cd Zn Te Te Cd Zn Te Te Cd Zn Te Te Cd Zn Te N Th Te Th N N Th Te Th N N Th Te Th N N Th Te Th N N Th Te Th N N Th Te Th N N Th Te Th N N Th Te Th N N Th Te Th N N Th Te Th N N Th Te Th N N Th Te Th N N Th Te Th N N Th Te Th N N Th Te Th N N Th Te Th N N Th Te Th N N Th Te Th N N Th Te Th N N Th Te Th N N Th Te Th N", "substrate_atoms": 80, "positions_from_the_learned_potential_A": [[1.54, 8.49, 7.16], [-3.59, 10.87, 7.97], [2.69, 6.33, 8.01], [1.32, 4.25, 7.32], [-1.54, 15.25, 9.6], [0.09, 8.62, 9.56], [0.02, 4.15, 9.6], [-1.52, 10.94, 9.8], [1.56, 4.1, 11.79], [3.13, 6.42, 11.9], [-3.13, 10.89, 11.9], [1.57, 8.75, 11.99], [-1.57, 10.84, 14.04], [0.0, 4.23, 14.14], [-0.0, 8.7, 14.14], [-1.57, 15.5, 14.23], [1.57, 8.65, 16.28], [-3.13, 10.98, 16.37], [3.13, 6.5, 16.37], [1.57, 4.36, 16.46], [-1.57, 15.39, 18.51], [-0.0, 8.78, 18.61], [0.0, 4.31, 18.61], [-1.57, 11.11, 18.7], [1.57, 4.26, 20.75], [3.13, 6.59, 20.84], [-3.13, 11.06, 20.84], [1.57, 8.92, 20.93], [-1.59, 10.98, 23.01], [0.13, 4.4, 23.19], [0.0, 8.84, 23.06], [4.69, 6.72, 23.18], [1.6, 8.65, 25.19], [-3.16, 11.24, 25.34], [3.21, 6.52, 25.36], [1.45, 4.52, 25.71], [-1.33, 15.32, 27.45], [5.91, 8.99, 27.44], [-0.57, 4.41, 27.65], [-1.15, 11.31, 27.32], [-4.73, 8.49, 7.16], [2.68, 10.87, 7.97], [-3.58, 6.33, 8.01], [1.32, 13.19, 7.32], [-1.54, 6.3, 9.6], [0.09, 17.56, 9.56], [0.02, 13.09, 9.6], [4.75, 10.94, 9.8], [1.56, 13.04, 11.79], [-3.13, 6.42, 11.9], [3.13, 10.89, 11.9], [-4.7, 8.75, 11.99], [4.7, 10.84, 14.04], [-0.0, 13.17, 14.14], [-0.0, 17.64, 14.14], [-1.57, 6.56, 14.23], [-4.7, 8.65, 16.28], [3.13, 10.98, 16.37], [-3.13, 6.5, 16.37], [1.57, 13.31, 16.46], [-1.57, 6.45, 18.51], [-0.0, 17.72, 18.61], [0.0, 13.25, 18.61], [4.7, 11.11, 18.7], [1.57, 13.2, 20.75], [-3.13, 6.59, 20.84], [3.13, 11.06, 20.84], [-4.7, 8.92, 20.93], [4.8, 11.03, 22.87], [-0.08, 13.32, 23.01], [0.02, 17.8, 23.09], [-1.52, 6.7, 23.12], [-4.74, 8.91, 25.29], [2.91, 11.08, 24.86], [-3.16, 6.8, 25.14], [1.66, 13.55, 25.22], [-1.86, 6.76, 27.43], [0.13, 8.87, 27.55], [0.71, 13.19, 27.59], [4.26, 11.2, 27.27], [-2.82, 4.32, 48.84], [3.44, 11.02, 48.12], [-2.8, 8.19, 48.12], [1.36, 13.99, 48.19], [1.36, 11.86, 47.42], [3.45, 10.54, 45.91], [-4.91, 8.28, 45.25], [-2.8, 5.35, 45.25], [1.36, 11.3, 45.11], [-2.82, 9.11, 44.45], [-4.91, 7.74, 42.98], [1.36, 14.48, 42.28], [3.45, 11.52, 42.25], [-2.82, 8.52, 42.21], [-2.82, 6.33, 41.51], [1.35, 13.89, 40.01], [1.36, 11.69, 39.31], [-4.91, 8.73, 39.28], [-2.82, 5.73, 39.23], [3.45, 12.48, 38.53], [1.35, 11.1, 37.03], [-2.82, 8.89, 36.33], [1.36, 14.88, 36.3], [3.45, 11.88, 36.26], [3.45, 9.68, 35.56], [-2.82, 8.3, 34.1], [-2.84, 6.1, 33.37], [1.39, 12.06, 33.2], [-4.89, 9.13, 33.3], [1.37, 15.84, 32.59], [-2.84, 5.53, 31.04], [3.43, 12.36, 30.2], [1.36, 9.25, 30.2], [1.35, 15.39, 30.32], [1.34, 13.15, 29.46], [1.36, 4.32, 48.84], [1.35, 2.08, 48.12], [1.38, 8.19, 48.12], [-0.73, 5.05, 48.19], [-0.73, 2.91, 47.42], [-4.91, 10.54, 45.91], [-0.73, 8.28, 45.25], [1.37, 5.35, 45.25], [-0.73, 2.36, 45.11], [1.36, 9.11, 44.45], [-0.73, 7.74, 42.98], [-0.73, 5.54, 42.28], [1.36, 2.58, 42.25], [1.36, 8.52, 42.21], [1.36, 6.33, 41.51], [-0.73, 4.95, 40.01], [-0.73, 2.75, 39.31], [-0.73, 8.73, 39.28], [1.36, 5.73, 39.23], [1.36, 3.53, 38.53], [-0.73, 2.15, 37.03], [1.36, 8.89, 36.33], [-0.73, 5.94, 36.3], [1.36, 2.94, 36.26], [-4.91, 9.68, 35.56], [1.36, 8.35, 34.06], [1.36, 6.15, 33.44], [-0.74, 3.17, 33.32], [-0.77, 9.14, 33.3], [-0.76, 6.91, 32.67], [1.34, 5.6, 31.18], [1.38, 3.43, 30.53], [5.67, 9.36, 30.49], [-0.74, 6.43, 30.41], [-0.62, 4.19, 29.66], [-0.73, 13.26, 48.84], [-0.74, 11.02, 48.12], [5.55, 8.19, 48.12], [3.45, 5.05, 48.19], [-2.82, 11.86, 47.42], [-0.73, 10.54, 45.91], [3.44, 8.28, 45.25], [-0.71, 14.3, 45.25], [-2.82, 11.3, 45.11], [5.54, 9.11, 44.45], [3.44, 7.74, 42.98], [3.45, 5.54, 42.28], [-0.73, 11.52, 42.25], [5.54, 8.52, 42.21], [-0.73, 15.27, 41.51], [3.44, 4.95, 40.01], [-2.82, 11.69, 39.31], [3.45, 8.73, 39.28], [-0.73, 14.67, 39.23], [-0.73, 12.48, 38.53], [-2.82, 11.1, 37.03], [5.54, 8.89, 36.33], [3.45, 5.94, 36.3], [-0.73, 11.88, 36.26], [-0.73, 9.68, 35.56], [5.54, 8.32, 34.08], [-0.72, 15.06, 33.37], [-2.79, 12.12, 33.39], [3.46, 9.15, 33.3], [3.46, 6.93, 32.65], [-0.7, 14.51, 31.09], [-0.83, 12.33, 30.34], [-2.83, 9.35, 30.58], [3.44, 6.39, 30.39], [-2.88, 13.09, 29.88]], "relaxed_positions_A": [[1.54, 8.49, 7.16], [-3.59, 10.87, 7.97], [2.69, 6.33, 8.01], [1.32, 4.25, 7.32], [-1.54, 15.25, 9.6], [0.09, 8.62, 9.56], [0.02, 4.15, 9.6], [-1.52, 10.94, 9.8], [1.56, 4.1, 11.79], [3.13, 6.42, 11.9], [-3.13, 10.89, 11.9], [1.57, 8.75, 11.99], [-1.57, 10.84, 14.04], [0.0, 4.23, 14.14], [0.0, 8.7, 14.14], [-1.57, 15.5, 14.23], [1.57, 8.65, 16.28], [-3.13, 10.98, 16.37], [3.13, 6.5, 16.37], [1.57, 4.36, 16.46], [-1.57, 15.39, 18.51], [0.0, 8.78, 18.61], [0.0, 4.31, 18.61], [-1.57, 11.11, 18.7], [1.57, 4.26, 20.75], [3.13, 6.59, 20.84], [-3.13, 11.06, 20.84], [1.57, 8.92, 20.93], [-1.6, 10.98, 23.0], [0.13, 4.39, 23.22], [-0.0, 8.84, 23.07], [4.68, 6.72, 23.17], [1.58, 8.63, 25.2], [-3.16, 11.22, 25.35], [3.22, 6.53, 25.38], [1.46, 4.52, 25.74], [-1.31, 15.31, 27.42], [5.88, 8.98, 27.53], [-0.61, 4.4, 27.64], [-1.14, 11.31, 27.31], [-4.73, 8.49, 7.16], [2.68, 10.87, 7.97], [-3.58, 6.33, 8.01], [1.32, 13.19, 7.32], [-1.54, 6.3, 9.6], [0.09, 17.56, 9.56], [0.02, 13.09, 9.6], [4.75, 10.94, 9.8], [1.56, 13.04, 11.79], [-3.13, 6.42, 11.9], [3.13, 10.89, 11.9], [-4.7, 8.75, 11.99], [4.7, 10.84, 14.04], [0.0, 13.17, 14.14], [0.0, 17.64, 14.14], [-1.57, 6.56, 14.23], [-4.7, 8.65, 16.28], [3.13, 10.98, 16.37], [-3.13, 6.5, 16.37], [1.57, 13.31, 16.46], [-1.57, 6.45, 18.51], [0.0, 17.72, 18.61], [0.0, 13.25, 18.61], [4.7, 11.11, 18.7], [1.57, 13.2, 20.75], [-3.13, 6.59, 20.84], [3.13, 11.06, 20.84], [-4.7, 8.92, 20.93], [4.8, 11.02, 22.87], [-0.09, 13.32, 23.02], [0.03, 17.79, 23.12], [-1.51, 6.7, 23.1], [-4.76, 8.91, 25.33], [2.89, 11.06, 24.85], [-3.15, 6.82, 25.11], [1.69, 13.56, 25.19], [-1.88, 6.75, 27.42], [0.11, 8.86, 27.59], [0.74, 13.17, 27.57], [4.25, 11.19, 27.25], [-2.8, 4.37, 48.84], [3.46, 11.07, 48.12], [-2.78, 8.24, 48.12], [1.38, 14.04, 48.19], [1.38, 11.91, 47.42], [3.47, 10.59, 45.91], [-4.89, 8.33, 45.25], [-2.78, 5.41, 45.25], [1.38, 11.36, 45.11], [-2.8, 9.17, 44.45], [-4.89, 7.8, 42.98], [1.38, 14.53, 42.28], [3.47, 11.58, 42.26], [-2.8, 8.58, 42.21], [-2.8, 6.38, 41.51], [1.38, 13.94, 40.01], [1.38, 11.74, 39.31], [-4.89, 8.78, 39.28], [-2.8, 5.78, 39.23], [3.47, 12.53, 38.54], [1.38, 11.15, 37.03], [-2.8, 8.95, 36.33], [1.38, 14.93, 36.31], [3.47, 11.93, 36.26], [3.47, 9.73, 35.56], [-2.8, 8.32, 34.1], [-2.82, 6.1, 33.38], [1.4, 12.05, 33.17], [-4.87, 9.15, 33.29], [1.38, 15.84, 32.59], [-2.83, 5.52, 31.05], [3.44, 12.36, 30.2], [1.37, 9.19, 30.2], [1.37, 15.37, 30.32], [1.37, 13.15, 29.44], [1.38, 4.37, 48.84], [1.37, 2.13, 48.12], [1.4, 8.24, 48.12], [-0.71, 5.1, 48.19], [-0.71, 2.97, 47.42], [-4.89, 10.59, 45.91], [-0.71, 8.33, 45.25], [1.4, 5.41, 45.25], [-0.71, 2.41, 45.11], [1.38, 9.17, 44.45], [-0.71, 7.8, 42.98], [-0.71, 5.59, 42.28], [1.38, 2.63, 42.26], [1.38, 8.58, 42.21], [1.38, 6.38, 41.51], [-0.71, 5.0, 40.01], [-0.71, 2.8, 39.31], [-0.71, 8.78, 39.28], [1.38, 5.78, 39.23], [1.38, 3.59, 38.54], [-0.71, 2.21, 37.03], [1.38, 8.95, 36.33], [-0.71, 5.99, 36.31], [1.38, 2.99, 36.26], [-4.89, 9.73, 35.56], [1.38, 8.37, 34.06], [1.38, 6.14, 33.43], [-0.72, 3.18, 33.31], [-0.74, 9.15, 33.29], [-0.74, 6.91, 32.67], [1.36, 5.58, 31.18], [1.4, 3.39, 30.53], [5.68, 9.34, 30.5], [-0.71, 6.41, 30.41], [-0.61, 4.18, 29.65], [-0.71, 13.31, 48.84], [-0.71, 11.07, 48.12], [5.58, 8.24, 48.12], [3.47, 5.1, 48.19], [-2.8, 11.91, 47.42], [-0.71, 10.59, 45.91], [3.46, 8.33, 45.25], [-0.69, 14.35, 45.25], [-2.8, 11.36, 45.11], [5.56, 9.17, 44.45], [3.46, 7.8, 42.98], [3.47, 5.59, 42.28], [-0.71, 11.58, 42.26], [5.56, 8.58, 42.21], [-0.71, 15.32, 41.51], [3.46, 5.0, 40.01], [-2.8, 11.74, 39.31], [3.47, 8.78, 39.28], [-0.71, 14.73, 39.23], [-0.71, 12.53, 38.54], [-2.8, 11.15, 37.03], [5.56, 8.95, 36.33], [3.47, 5.99, 36.31], [-0.71, 11.93, 36.26], [-0.71, 9.73, 35.56], [5.56, 8.34, 34.07], [-0.71, 15.07, 33.37], [-2.79, 12.15, 33.39], [3.48, 9.16, 33.29], [3.48, 6.93, 32.64], [-0.69, 14.5, 31.08], [-0.83, 12.32, 30.34], [-2.83, 9.35, 30.57], [3.45, 6.37, 30.37], [-2.87, 13.08, 29.89]], "largest_force_eV_per_A": 0.056}, "run_times": ["structure search with the learned potential PET-MAD and D3 (185 atoms): 254 s on 16 vCPUs (AMD EPYC).", "r²SCAN+rVV10 potentials and edges of a bulk crystal in our DFT code, 2 runs (4 to 5 atoms): 4 to 5 s each on 16 vCPUs (AMD EPYC).", "HSE06 band edges of a bulk crystal in our DFT code, 2 runs (4 to 5 atoms): 8 to 9 s each on 16 vCPUs (AMD EPYC).", "r²SCAN+rVV10 relaxation of a slab in our DFT code, 3 runs (80 to 185 atoms): 39 to 2,172 s each on 16 vCPUs (AMD EPYC, Intel Xeon).", "r²SCAN+rVV10 single point of a slab in our DFT code, 3 runs (80 to 185 atoms): 78 to 686 s each on 16 vCPUs (Intel Xeon)."]}